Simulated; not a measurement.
{"formula": "GaSnO(BO3)", "space_group": "Pnma", "property": "band gap", "method": {"name": "HSE06, without phonons or spin–orbit coupling, but for the values that name the coupling", "program": "dft", "known_error": "In our tests on 31 oxides and halides of Zn, Cd, Ga, In, Ge, Sn or Sb, HSE06's gap was nearly always narrower than the measured one, by 0.55 eV on average."}, "notes": ["HSE06's band edges were sought on its k-mesh, at points where the ground state's bands lie at or near their edges, and where its own levels pointed to a narrower gap. So a place that symmetry doesn't fix is usually taken from those bands, and is only rough.", "The change that spin–orbit coupling makes to the gap is from HSE06 made self-consistent with it.", "Coordinates of k are in the reciprocal axes of the conventional cell."], "structure": {"cell": {"a": 7.317, "b": 5.842, "c": 7.918}, "sites": [["Ga", "4a", 0, 0, 0], ["Sn", "4c", 0.0953, 0.25, 0.3589], ["B", "4c", 0.278, 0.25, 0.7699], ["O", "4c", 0.1655, 0.25, 0.908], ["O", "4c", 0.4018, 0.25, 0.3738], ["O", "8d", 0.1637, 0.5456, 0.2001]], "relaxed_in": "r²SCAN", "starting_structure": "a guess, made by putting other elements into another crystal's structure, and relaxing or resizing it with learned potentials"}, "values": {"band_gap_eV": 3.96, "gap_type": "indirect", "valence_top_at": "Γ", "conduction_bottom_at": "near k = (0, 0.2, 0.25)", "least_direct_gap_eV": 4.06, "least_direct_gap_at": "near k = (0, 0.13, 0)", "band_gap_with_spin_orbit_eV": 3.95, "least_direct_gap_with_spin_orbit_eV": 4.04}, "ground_state": {"method": "r²SCAN", "program": "dft", "energy_above_hull_meV_per_atom": 0, "band_gap_eV": 3.43, "band_gap_with_spin_orbit_eV": 3.41, "magnetic_order": "none"}, "notes_on_the_results": {"notes": ["At their nearest, the two edges' k-points lie 0.29 Å⁻¹ apart."]}, "run_times": {"this_property": ["HSE06 single point with band energies, 2 runs (28 atoms): 36 s (16 k-points, bands at 3 k-points) and 42 s (3×3×3 k-mesh, bands at 2 k-points) on 16 vCPUs (AMD EPYC).", "HSE06+SOC single point with band energies (28 atoms, 3×3×3 k-mesh, bands at 2 k-points): 5.3 min on 16 vCPUs (AMD EPYC).", "Together these used 1.8 vCPU-hours."]}}